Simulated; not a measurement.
{"formula": "ZrTi6Bi6", "space_group": "P6/mmm", "property": "Bader charges", "method": {"name": "r²SCAN, with Bader's analysis of the density", "program": "our DFT code", "known_error": "In our tests on over 100 crystals, our DFT code's and VASP's mean charges of an element differed by 0.01 e in the median, and by about 0.3 e at most, in perchlorates, where our DFT code's match a calculation with all the electrons."}, "notes": ["Sites are numbered by element in the order of the structure's list, and are given only where an element's atoms differ by 0.05 e or more.", "A Bader charge is not an oxidation state: in a salt it's usually smaller, and in an alloy it also counts how the atoms share the space.", "Our own script averages the atoms' charges, and gives any maximum of the density on a bond between two like atoms of a non-metal or metalloid to those atoms.", "Electrons between the atoms, as in an electride, count as an atom's unless the density has a maximum there.", "The values leave out spin–orbit coupling."], "values": {"mean_charges_e": {"Zr": 1.27, "Ti": 0.85, "Bi": -1.06}, "charges_of_unlike_sites_e": {"Bi1": -1.28, "Bi2": -0.76, "Bi3": -1.13}, "mean_basin_volumes_Å3": {"Zr": 18.4, "Ti": 13.2, "Bi": 30.6}}, "structure": {"cell": {"a": 5.802, "c": 9.634}, "sites": [["Zr", "1a", 0, 0, 0], ["Ti", "6i", 0.5, 0, 0.2502], ["Bi", "2c", "1/3", "2/3", 0], ["Bi", "2d", "1/3", "2/3", 0.5], ["Bi", "2e", 0, 0, 0.3109]], "relaxed_in": "r²SCAN", "starting_structure": "a guess, made by putting other elements into another crystal's structure, and relaxing or resizing it with learned potentials"}, "ground_state": {"method": "r²SCAN", "program": "our DFT code", "energy_above_hull_meV_per_atom": 0, "magnetic_order": "none"}, "run_times": {"this_property": ["Our DFT code, r²SCAN single point with Bader charges (13 atoms, 405 k-points): 34 s on 4 vCPUs (AMD EPYC)."]}}